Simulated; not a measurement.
{"property": "nucleation of a metal on a surface: a small cluster, flat against heaped", "metal": "Zn", "atoms": 4, "substrate": "W(110)", "series": ["Zn clusters on W(110), by the number of atoms", "Clusters of 4 atoms on W(110), by the metal", "Clusters of 4 Zn atoms, by the substrate"], "slab": "The slab was cut from the bulk crystal, and its lowest 48 atoms are held. Its cell has 96 atoms.", "method": "Plane-wave PAW DFT, with a dipole correction, a 3×3 k-mesh and 0.15 eV of Gaussian smearing, from which the energies are extrapolated to none. r²SCAN+rVV10 (cutoff 450 eV) chose the structures. RPBE (420 eV) and PBEsol (420 eV) relaxed those again wherever they give a value, with no wider search. Each of these has its own lattice constant. In the DFT code each final energy had a search for lower electronic states with collinear spins, which doesn't try every magnetic order. There is no spin–orbit, zero-point or thermal term, and no vibrations were calculated. The free atom is in each method's lowest state, which needn't be the real atom's.", "search": "The learned potentials PET-MAD-S v1.6.0 and PET-OMat-S v1.0.0 (with D3) relaxed 200 random, grown and altered starts, and any that split or came within 4.3 Å of its periodic image was dropped. r²SCAN+rVV10 at 450 eV on a 2×2 k-mesh shifted off Γ began to relax 16 of their low structures, and went on with 6, of which 3 had the full settings. A potential also chose some of the relaxations' steps, but every structure here ends on DFT's own forces (at most 0.06 eV/Å, or 0.08 in the other relaxed methods).", "definitions": "A cluster is heaped if an atom sits on top of others, or stands over 1.2 Å above one and clearly further from the slab, so an upright one counts. Any other is called flat, and can be tilted, puckered or even three-dimensional. Either may be a saddle. One under which a bond of the slab has parted counts apart, as reacted. Reactions, alloying and defects weren't searched for. But for their difference, the energies are of the lower of flat and heaped, and a positive binding is a gain.", "known_errors": "This method missed our own marks against measurements. In r²SCAN+rVV10, dimers' binding on metals had a median error of 47% (0.09 eV; always guessing the measured median gives 34%), too strong in 6 of 14, with the right sign in 10 of 11 changes over 0.1 eV. Lone atoms' binding, nearly all on metals, had a median error of 26% (0.53 eV; always guessing the measured median gives 15%), too strong in 21 of 26, with the right sign in 48 of 62 changes over 0.1 eV. Whether the flat cluster of six is the lower gave the observed wetting in 50 of 59 pairs, and wrongly said 'wets' in 9 and 'does not wet' in 0, while guessing that metals alone are wetted gets 50. No nitride, silica or passivated face was among these. A search of twice the effort from another seed, on 25 random pairs of this sort, ended over 0.1 eV lower for 8 of 129 structures and as much higher for 1 (by at most 1.2 eV, or 11% of that one's binding against free atoms). It found 6 forms that the first hadn't, and missed 3. With a denser mesh (and a metal one layer thicker) or a wider sheet, the binding per atom of 12 clusters of four against free atoms moved by at most 0.09 eV (2%). Heaped less flat moved by at most 0.11 eV (10% of its mean size), but for one case whose new search missed the lowest heap, by 2.0 eV.", "energies_eV": {"heaped less flat, for the whole cluster (positive if flat is lower)": {"r²SCAN+rVV10": 1.26, "RPBE": 0.82, "PBEsol": 1.14}, "binding per atom, against lone adatoms": {"r²SCAN+rVV10": 0.2, "RPBE": 0.1, "PBEsol": 0.2}, "binding of the last atom, against a lone adatom": {"r²SCAN+rVV10": 0.35, "RPBE": 0.18, "PBEsol": 0.34}, "energy per atom over the bulk metal": {"r²SCAN+rVV10": -0.48, "RPBE": -0.5, "PBEsol": -0.44}, "binding per atom, against free atoms": {"r²SCAN+rVV10": 2.16, "RPBE": 1.24, "PBEsol": 2.03}, "binding against two clusters, of 2 and 2 atoms": {"r²SCAN+rVV10": 0.44, "RPBE": 0.27, "PBEsol": 0.44}}, "agreement_on_the_sign": {"heaped less flat, for the whole cluster (positive if flat is lower)": "all 3 methods agree", "binding per atom, against lone adatoms": "all 3 methods agree"}, "structures_in_r²SCAN+rVV10": {"surface_cell_ang": [[10.95, -7.74], [7.3, 10.33]], "flat": {"shape": "planar", "raised_atoms": 0, "distances_between_neighbours_ang": [2.68, 2.68, 2.69, 2.69, 3.18], "each_atom's_nearest_in_the_slab_ang": ["W 2.58, W 2.58, W 2.96", "W 2.59, W 2.61, W 2.97, W 2.97", "W 2.59, W 2.61, W 2.96, W 2.97", "W 2.58, W 2.58"], "heights_over_the_clean_slab's_highest_atom_but_H_ang": [2.0, 2.01, 2.01, 2.0], "largest_move_of_a_slab_atom_but_H_ang": 0.11, "bader_charge_e": -0.37, "atoms'_Hirshfeld_moments_muB": [0.0, 0.0, 0.0, 0.0], "moment_of_the_cell_muB": 0.0, "work_function_eV": 4.66, "binding_within_the_cluster_lifted_off_and_frozen_eV": 0.37, "binding_of_that_frozen_cluster_to_the_slab_eV": 8.28, "distance_to_its_periodic_image_ang": 9.1, "atoms_from_its_middle_ang": ["Zn 1.77 -1.25 0.00", "Zn 0.92 1.30 0.00", "Zn -0.92 -1.30 0.00", "Zn -1.77 1.25 0.00"], "nearest_slab_atoms_ang": ["W -2.79 -0.09 -1.96", "W -0.85 2.66 -1.96", "W 0.84 -2.66 -1.96", "W 2.78 0.09 -1.96", "W 0.00 0.00 -2.05", "W 1.87 2.65 -2.01", "W -1.88 -2.65 -2.01", "W 3.61 -2.55 -1.92", "W -3.61 2.55 -1.92"]}, "heaped": {"shape": "three-dimensional", "raised_atoms": 1, "distances_between_neighbours_ang": [2.46, 2.52, 2.52, 2.79, 2.8, 3.14], "each_atom's_nearest_in_the_slab_ang": ["W 2.62, W 2.64, W 2.83", "W 4.05", "W 2.62, W 2.64, W 2.83", "W 2.63, W 2.64, W 2.79"], "heights_over_the_clean_slab's_highest_atom_but_H_ang": [2.04, 3.9, 2.04, 2.07], "largest_move_of_a_slab_atom_but_H_ang": 0.09, "bader_charge_e": -0.23, "atoms'_Hirshfeld_moments_muB": [0.0, 0.0, 0.0, 0.0], "moment_of_the_cell_muB": 0.0, "work_function_eV": 4.58, "binding_within_the_cluster_lifted_off_and_frozen_eV": 1.21, "binding_of_that_frozen_cluster_to_the_slab_eV": 6.18, "distance_to_its_periodic_image_ang": 9.5, "atoms_from_its_middle_ang": ["Zn -1.51 -0.85 -0.47", "Zn -0.06 0.05 1.39", "Zn 0.29 1.71 -0.47", "Zn 1.28 -0.91 -0.44"], "nearest_slab_atoms_ang": ["W -0.82 0.58 -2.55", "W 0.07 -2.08 -2.47", "W 1.98 0.62 -2.47", "W 1.05 3.20 -2.52", "W -2.67 -2.06 -2.52", "W 2.85 -2.02 -2.46", "W -1.69 3.15 -2.48", "W -3.54 0.55 -2.48"]}}, "lone_adatom": {"binding_against_the_free_atom_eV": {"r²SCAN+rVV10": 1.96, "RPBE": 1.13, "PBEsol": 1.83}, "in_r²SCAN+rVV10": {"each_atom's_nearest_in_the_slab_ang": ["W 2.57, W 2.57, W 2.94, W 2.95"], "heights_over_the_clean_slab's_highest_atom_but_H_ang": [1.97], "largest_move_of_a_slab_atom_but_H_ang": 0.06, "bader_charge_e": -0.04, "atoms'_Hirshfeld_moments_muB": [0.0], "moment_of_the_cell_muB": 0.0, "work_function_eV": 4.8}}, "free_atom's_unpaired_electrons": {"r²SCAN+rVV10": 0.0, "RPBE": 0.0, "PBEsol": 0.0}, "bulk_metal_cohesive_energy_eV": {"r²SCAN+rVV10": 1.69, "RPBE": 0.74, "PBEsol": 1.58}, "clean_slab_in_r²SCAN+rVV10": {"work_function_eV": 4.98}, "other_runs": "Those of the lone adatom, the clean slab and the other references are in this pair's record of two atoms, and each smaller cluster's in its own.", "run_times": ["search for a cluster's structures on the learned potential PET-MAD-S v1.6.0 (100 atoms): 342 s on 8 vCPUs (AMD EPYC).", "search for a cluster's structures on the learned potential PET-OMat-S v1.0.0 (100 atoms): 219 s on 8 vCPUs (AMD EPYC).", "r²SCAN+rVV10 points of a first look at a cluster (first steps chosen on PET-MAD-S v1.6.0, corrected to them), in the DFT code, 9 runs (100 atoms): 156 to 867 s each on 8 vCPUs (AMD EPYC, AMD EPYC 9755, Intel Xeon).", "r²SCAN+rVV10 points of a first look at a cluster (first steps chosen on PET-OMat-S v1.0.0, corrected to them), in the DFT code, 7 runs (100 atoms): 159 to 342 s each on 8 vCPUs (AMD EPYC, AMD EPYC 9755).", "r²SCAN+rVV10 points that relax a cluster (first steps chosen on PET-MAD-S v1.6.0, corrected to them), in the DFT code (100 atoms): 862 s on 8 vCPUs (Intel Xeon).", "r²SCAN+rVV10 points that relax a cluster (first steps chosen on PET-OMat-S v1.0.0, corrected to them), in the DFT code (100 atoms): 1,347 s on 8 vCPUs (AMD EPYC 9755).", "r²SCAN+rVV10 points that relax a cluster, with the search for lower states (first steps chosen on PET-OMat-S v1.0.0, corrected to them), in the DFT code, 2 runs (100 atoms): 1,322 to 1,816 s each on 32 vCPUs (AMD EPYC, Intel Xeon).", "r²SCAN+rVV10 points that relax a cluster, with the search for lower states (first steps chosen on PET-MAD-S v1.6.0, corrected to them), in the DFT code (100 atoms): 879 s on 32 vCPUs (AMD EPYC).", "RPBE points that relax a cluster, with the search for lower states (first steps chosen on PET-OMat-S v1.0.0, corrected to them), in the DFT code (100 atoms): 328 s on 32 vCPUs (AMD EPYC).", "PBEsol points that relax a cluster, with the search for lower states (first steps chosen on PET-OMat-S v1.0.0, corrected to them), in the DFT code (100 atoms): 163 s on 32 vCPUs (AMD EPYC).", "r²SCAN+rVV10 single points of a cluster lifted off its slab, with the search for lower states, in the DFT code, 2 runs (4 atoms): 40 to 52 s each on 8 vCPUs (AMD EPYC).", "RPBE points that relax a cluster, with the search for lower states (first steps chosen on PET-MAD-S v1.6.0, corrected to them), in the DFT code (100 atoms): 288 s on 32 vCPUs (AMD EPYC).", "PBEsol points that relax a cluster, with the search for lower states (first steps chosen on PET-MAD-S v1.6.0, corrected to them), in the DFT code (100 atoms): 263 s on 32 vCPUs (AMD EPYC)."]}